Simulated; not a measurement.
{"formula": "K2Hg3Ge2Te8", "space_group": "C2", "property": "orbital make-up of the electronic states", "method": {"name": "r²SCAN+rVV10, with Löwdin's projections of the states", "program": "our DFT code", "known_error": "In our tests on 61 crystals, our DFT code and VASP agreed within 0.05 eV on a centre and 1 point on a share nine times in ten, but another choice of orbitals often changes a share by 10 to 60% of itself, and typically moves a centre by 0.1 eV, or by 0.3 for an early metal's d and 0.7 for a metal's p."}, "notes": ["Our DFT code projects the states on free atoms' orbitals, made orthogonal by Löwdin's method, and our own script averages over energy, so counts and shares are approximate.", "A shell's centre is the mean energy of the middle 80% of its filled states, over all its element's atoms, and its marks are the means around their 10% and 90% points. Its count includes its share of the bonds, so a formally empty shell has one too.", "Energies are from the valence-band top, and states are counted down to −17 eV. A shell may have gaps between its marks, so its centre is a mean and needn't be a level. Weight in a distant band can pull a mark far out, and the centre too.", "The shares of the highest filled and the lowest empty state are means over any states that are degenerate with them. Those within 0.3 eV can differ, since a flatter band nearby can outweigh that state.", "The rest of the states lies in shells that aren't named, such as most elements' outer s, or in no orbital, as between the atoms. Most metals' empty p shells aren't projected on, so their neighbours' counts and shares take in part of that weight.", "These states are calculated without spin–orbit coupling, which would split Hg 5d and Te 5p.", "The remaining notes are on the crystal's structure and ground state.", "Without spin–orbit coupling, a narrow gap in r²SCAN+rVV10 of a compound of Sb, Te, Hg or Tl can be too wide as well as too narrow."], "structure": {"cell": {"a": 10.891, "b": 9.131, "c": 10.717, "beta": 90.62}, "sites": [["K", "4c", 0.236, 0, 0.747], ["Hg", "2a", 0, 0.3374, 0], ["Hg", "2a", 0, 0.7737, 0], ["Hg", "2b", 0, 0.6639, 0.5], ["Ge", "4c", 0.2344, 0.501, 0.7569], ["Te", "4c", 0.0375, 0.3397, 0.7509], ["Te", "4c", 0.0635, 0.8552, 0.2494], ["Te", "4c", 0.2396, 0.6566, 0.9552], ["Te", "4c", 0.2408, 0.6578, 0.554]], "relaxed_in": "r²SCAN+rVV10", "starting_structure": "a guess, made by putting other elements into another crystal's structure, and relaxing or resizing it with learned potentials"}, "values": {"filled_shells": {"K 3p": {"electrons_per_atom": 6.0, "centre_eV": -13.89, "lower_mark_eV": -13.9, "upper_mark_eV": -13.9}, "Hg 5d": {"electrons_per_atom": 9.9, "centre_eV": -7.0, "lower_mark_eV": -7.4, "upper_mark_eV": -6.6}, "Ge 4s": {"electrons_per_atom": 1.4, "centre_eV": -9.55, "lower_mark_eV": -12.5, "upper_mark_eV": -6.4}, "Ge 4p": {"electrons_per_atom": 2.5, "centre_eV": null, "lower_mark_eV": null, "upper_mark_eV": -2.2}, "Te 5s": {"electrons_per_atom": 1.8, "centre_eV": -10.82, "lower_mark_eV": -12.3, "upper_mark_eV": -6.2}, "Te 5p": {"electrons_per_atom": 4.6, "centre_eV": -2.13, "lower_mark_eV": -5.2, "upper_mark_eV": -0.7}}, "shares_within_0.3_eV_of_the_valence_band_top_percent": {"Te 5p": 88, "Hg 5d": 5, "Ge 4p": 1, "Te 5s": 1, "the rest": 5}, "shares_within_0.3_eV_of_the_conduction_band_bottom_percent": {"Te 5p": 62, "Ge 4s": 22, "Ge 4p": 2, "Hg 5d": 1, "the rest": 12}, "shares_of_the_highest_filled_state_percent": {"Te 5p": 86, "Hg 5d": 5, "Ge 4p": 1, "the rest": 8}, "shares_of_the_lowest_empty_state_percent": {"Te 5p": 62, "Ge 4s": 23, "Hg 5d": 1, "Ge 4p": 1, "the rest": 12}}, "ground_state": {"method": "r²SCAN+rVV10", "program": "our DFT code", "energy_above_hull_meV_per_atom": 20, "magnetic_order": "none"}, "notes_on_the_results": {"notes": ["Part of Ge 4p lies far down, among the s bands, which pull its lower mark down to −11.1 eV, and can pull its centre too, which comes out at −4.85 eV, so neither is given as a value.", "The highest energy at which K 3p holds most of the states is −13.85 eV, and the next band begins 1.15 eV above that."]}, "run_times": {"this_property": ["Our DFT code, r²SCAN+rVV10 single point with density of states (15 atoms, 75 k-points, 384-point k-mesh for the density of states): 2.4 min on 16 vCPUs (Intel Xeon)."]}}